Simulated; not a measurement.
{"formula": "AgSe", "space_group": "Cmcm", "property": "electric field gradients and quadrupole couplings", "method": {"name": "r²SCAN+rVV10", "program": "dft", "known_error": "In our tests on 74 crystals, 83 quadrupole couplings of various elements lay typically 10% from the measured ones, and within 25% four times in five, though small ones can be far off."}, "notes": ["The gradients are for atoms at rest. Vzz is the tensor's principal value of largest size. A site's number counts its element's sites in the structure's order."], "caution": "Some of these results are doubtful; see the notes after them.", "structure": {"cell": {"a": 4.218, "b": 7.751, "c": 17.933}, "sites": [["Ag", "4c", 0, 0.0517, 0.25], ["Ag", "8f", 0, 0.1534, 0.6092], ["Se", "4c", 0, 0.7276, 0.25], ["Se", "8f", 0, 0.4832, 0.5652]], "relaxed_in": "r²SCAN+rVV10", "starting_structure": "a guess, made by putting other elements into another crystal's structure, and relaxing or resizing it with learned potentials"}, "values": {"sites": {"Ag1": {"Vzz_1e21_V_per_m2": 10.6, "asymmetry": 0.15, "Vzz_axis": "along c"}, "Ag2": {"Vzz_1e21_V_per_m2": 3.08, "asymmetry": 0.93, "Vzz_axis": "at 80° to its shortest bond (to Se)"}, "Se1": {"Vzz_1e21_V_per_m2": -6.29, "asymmetry": 0.43}, "Se2": {"Vzz_1e21_V_per_m2": 40.4, "asymmetry": 0.15}}}, "ground_state": {"method": "r²SCAN+rVV10", "program": "dft", "energy_above_hull_meV_per_atom": 65, "magnetic_order": "none"}, "notes_on_the_results": {"notes": ["By Löwdin's projections, Ag1's d orbitals hold 9.81 electrons, and dxy + dx²−y² − (dxz + dyz)/2 − dz² is −0.07, with z along the axis of Vzz; Ag2's d orbitals hold 9.84 electrons, and dxy + dx²−y² − (dxz + dyz)/2 − dz² is −0.01, with z along the axis of Vzz. These counts move charge from anions to cations, so they compare only between sites with like neighbours, and to about 0.03 electron. A positive imbalance makes Vzz more positive, but uneven p orbitals, which aren't counted, often outweigh it.", "At Se1 and Se2, a coarser mesh of k-points may change the gradient by up to a quarter, or by 0.04 × 10²¹ V/m² where it is small.", "Where the asymmetry is near 1, Vzz's sign and axis say little.", "The remaining notes are on the crystal's structure and ground state.", "Another structure of this formula, one built by analogy with a form of AgTe, in space group Pnma, lies 27 meV per atom below the crystal."]}, "run_times": {"this_property": ["r²SCAN+rVV10 single point with electric field gradients, 2 runs (12 atoms): 14 s (432 k-points) and 22 s (720 k-points) on 16 vCPUs (AMD EPYC).", "r²SCAN+rVV10 single point (12 atoms, 432 k-points): 23 s on 16 vCPUs (AMD EPYC).", "Together these used 16 vCPU-minutes."]}}